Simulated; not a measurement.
{"formula": "K2CrTe3O12", "space_group": "C2/m", "property": "band gap", "method": {"name": "HSE06, without phonons or spin–orbit coupling, but for the values that name the coupling", "program": "dft", "known_error": "In our tests on 44 magnetic insulators of 3d metals, HSE06 missed the measured gap, mostly an edge of absorption, by 0.7 eV on average, and was usually too wide."}, "notes": ["Whether the gap is direct is judged in the zone of the magnetic cell, which is twice as large as the crystal's primitive cell and folds its bands.", "HSE06 can hold up moments and open a false gap in a compound that is really a metal, as many with one d electron or a mixed valence are.", "That is with the moments along c, and is only an estimate, since a magnet's band edges may be other states in the two methods.", "The remaining notes are on the crystal's structure and ground state.", "r²SCAN can choose the wrong magnetic order, or give one to a crystal that really has none."], "structure": {"cell": {"a": 12.056, "b": 7.138, "c": 7.046, "beta": 124}, "sites": [["K", "4i", 0.361, 0, 0.6238], ["Cr", "2a", 0, 0, 0], ["Te", "2c", 0, 0, 0.5], ["Te", "4e", 0.25, 0.25, 0], ["O", "4i", 0.0692, 0, 0.3211], ["O", "4i", 0.3273, 0, 0.0667], ["O", "8j", 0.1258, 0.1893, 0.072], ["O", "8j", 0.1288, 0.1989, 0.6756]], "relaxed_in": "r²SCAN", "starting_structure": "a guess, made by putting other elements into another crystal's structure, and relaxing or resizing it with learned potentials"}, "values": {"band_gap_eV": 2.32, "gap_type": "indirect", "least_direct_gap_eV": 2.51, "band_gap_with_spin_orbit_eV": 2.32}, "ground_state": {"method": "r²SCAN", "program": "dft", "energy_above_hull_meV_per_atom": 0, "band_gap_eV": 0.41, "band_gap_with_spin_orbit_eV": 0.41, "magnetic_order": "antiferromagnetic"}, "notes_on_the_results": {"notes": ["Spin–orbit coupling doesn't change the gap in r²SCAN on this structure, and so is taken not to change HSE06's.", "The remaining notes are on the crystal's structure and ground state.", "The crystal's relaxation began in space group C2 with 18 atoms in the primitive cell, and ended within 0.03 Å of the higher symmetry of space group C2/m."]}, "run_times": {"this_property": ["HSE06 single point with band energies (36 atoms, 18 k-points, bands at 4 k-points, spin-polarised): 2.0 min on 32 vCPUs (Intel Xeon)."]}}